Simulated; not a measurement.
{"formula": "Cs2Pb2Ti2O7", "space_group": "P-3m1", "property": "effective masses", "method": {"name": "r²SCAN without spin–orbit coupling or phonons, as the bare bands' conductivity masses, averaged over each edge's carriers at 300 K", "program": "The DFT code and BoltzTraP2 26.3.1", "known_error": "We have no test on bands as narrow as its holes', whose masses depend strongly on the functional, and whose real carriers often hop as small polarons, while in our tests the electrons' masses of 12 semiconductors were 8% off HSE06's."}, "notes": ["A carrier's mass is the harmonic mean over directions.", "The distance to the next band is the least at one k-point, among the states within 0.1 eV of the edge.", "A density-of-states mass gives the effective density of states at 300 K, and can lie under the conductivity mass where a band isn't parabolic.", "Spin–orbit coupling on its heavy atoms can change the masses markedly.", "The remaining notes are on the crystal's structure and ground state.", "In a wide-gap oxide of Ti, V, Nb, Ta, Mo or W, the gap in r²SCAN is typically 0 to 15% below the measured edge of absorption, by our tests.", "With spin–orbit coupling a gap in r²SCAN is usually too narrow, so it needn't be nearer the real one than the gap without."], "caution": "Some of these results are doubtful; see the notes after them.", "structure": {"cell": {"a": 6.086, "c": 8.642}, "sites": [["Cs", "2d", "1/3", "2/3", 0.4082], ["Pb", "2d", "1/3", "2/3", 0.8685], ["Ti", "2c", 0, 0, 0.2132], ["O", "1a", 0, 0, 0], ["O", "6i", 0.163, 0.837, 0.7208]], "relaxed_in": "r²SCAN", "starting_structure": "a guess, made by putting other elements into another crystal's structure, and relaxing or resizing it with learned potentials"}, "values": {"electron_mass_mₑ": 0.84, "electron_masses_by_direction_mₑ": {"in the ab plane": 0.74, "along c": 1.1}, "electron_density_of_states_mass_mₑ": 1.3, "effective_density_of_conduction_states_at_300_K_per_cm3": 3.7e+19, "conduction_bottom_at": "K", "distance_to_the_next_conduction_band_eV": 0.51, "hole_mass_mₑ": 3.1, "hole_masses_by_direction_mₑ": {"in the ab plane": 3.8, "along c": 2.2}, "hole_density_of_states_mass_mₑ": 2.4, "effective_density_of_valence_states_at_300_K_per_cm3": 9.4e+19, "valence_top_at": "Γ", "distance_to_the_next_valence_band_eV": 0.17}, "ground_state": {"method": "r²SCAN", "program": "dft", "energy_above_hull_meV_per_atom": 0, "magnetic_order": "none"}, "notes_on_the_results": {"notes": ["With spin–orbit coupling the conduction bottom is at A, so the electrons' masses may differ from these."]}, "run_times": {"this_property": ["r²SCAN single point with band energies (13 atoms, 36 k-points, bands at 31 k-points): 14 s on 4 vCPUs (AMD EPYC).", "r²SCAN single point with band energies, 4 runs (13 atoms, 36 k-points): from 7 s (bands at 65 k-points) to 20 s (bands at 320 k-points) on 16 vCPUs (AMD EPYC), summing to 59 s.", "BoltzTraP2, band interpolation and Boltzmann transport (13 atoms, 6 bands, 226 irreducible k-points): 5 s on 4 vCPUs (Intel Xeon).", "Together these used 17 vCPU-minutes."]}}